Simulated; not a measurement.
{"series": "A film of ZrO₂, 8 cation planes thick, at the polar bulk's lattice, between Ta-ended TaN(111) electrodes", "what_changes": "the film's phase, on a face of the fluorite's cube", "about": "These values are gathered from the members' own records, and the series may have further members that aren't given here. A pair of members is compared in the methods that have both. The methods disagree on it if two put it in opposite orders, each by more than any stated margin, and it's otherwise too close to tell if one is within that margin. Signs are counted likewise. A percentage is null where the mean size is within the margin. Agreement between methods doesn't show that they're right.", "quantities": [{"quantity": "the mean of the two faces' electron barriers, with HSE06's band edges, in eV", "methods_and_checks": ["Each is a shorted, periodic stack at 0 K, relaxed in r²SCAN+rVV10 in VASP from one domain, with interfaces that the learned potential PET-MAD proposed. The other methods are single points on that structure. The electrodes are strained onto the film, by amounts and in cells that can differ between members. An alloy is one ordered arrangement. A stack with an electrode of pure Fe, Co or Ni has collinear spin, and any other has no spin, even if it's magnetic. A barrier is the distance from the Fermi level to the film's band edge, extrapolated to its outermost cations along the straight line of the electrostatic potential at its middle's atoms, whose slope is the field. In a polar (001) fluorite that line is fitted with a tail from each face, which falls to 31% a plane, so its field is the one that the middle would have without the faces' distortions. The values with HSE06's edges are r²SCAN+rVV10's, moved by HSE06's shift of the edge in the film's bulk, so for one bulk their changes are r²SCAN+rVV10's own. These ideal interfaces miss our marks against measured ones, which are rough, oxidised and full of defects. Our 52 barriers with HSE06's edges are a mean of 0.6 eV (28%) off, counting three that we couldn't calculate as wholly wrong, and their changes between electrodes 0.47 eV (94%), with 71% of signs right. In GaN the Fermi level always came out too near the valence band, by up to 1.2 eV. In our own tests, HSE06 in the whole stack differed from its edges alone by a mean of 0.15 eV, and by up to 0.7 (25%). An electrode twice as thick moved two stacks' barriers by up to 0.07 eV (3%), and Quantum ESPRESSO matched VASP's PBEsol barriers to a mean of 0.01 eV (under 1%). Faces of nearly the same energy can have very different barriers, and the search can miss a lower one. Between HfO₂, Hf₀.₅Zr₀.₅O₂ and ZrO₂ on one electrode, beyond the usual shift between those films, 30% of the barriers differed by over 0.25 eV (14% of their mean), and the worst by 2.5 eV, which can reverse the change on switching. So such a difference may come from the face that was found, and not from the film or electrode."], "members": [{"member": "monoclinic (P2₁/c)", "note": "The film is reconstructed at a face, which can move a barrier by several tenths of an eV. It has doubts on a distorted electrode and a band edge that may pin a lower method.", "HSE06's edges on r²SCAN+rVV10's line-up": 0.74}, {"member": "polar (Pca2₁)", "note": "It has doubts on a distorted electrode.", "HSE06's edges on r²SCAN+rVV10's line-up": 1.62}, {"member": "tetragonal (P4₂/nmc)", "note": "It has doubts on a distorted electrode and a band edge that may pin a lower method.", "HSE06's edges on r²SCAN+rVV10's line-up": 0.94}]}, {"quantity": "the mean of the two faces' electron barriers, in eV", "methods_and_checks": ["Each is a shorted, periodic stack at 0 K, relaxed in r²SCAN+rVV10 in VASP from one domain, with interfaces that the learned potential PET-MAD proposed. The other methods are single points on that structure. The electrodes are strained onto the film, by amounts and in cells that can differ between members. An alloy is one ordered arrangement. A stack with an electrode of pure Fe, Co or Ni has collinear spin, and any other has no spin, even if it's magnetic. A barrier is the distance from the Fermi level to the film's band edge, extrapolated to its outermost cations along the straight line of the electrostatic potential at its middle's atoms, whose slope is the field. In a polar (001) fluorite that line is fitted with a tail from each face, which falls to 31% a plane, so its field is the one that the middle would have without the faces' distortions. These ideal interfaces miss our marks against measured ones, which are rough, oxidised and full of defects. Our 52 barriers with HSE06's edges are a mean of 0.6 eV (28%) off, counting three that we couldn't calculate as wholly wrong, and their changes between electrodes 0.47 eV (94%), with 71% of signs right. In GaN the Fermi level always came out too near the valence band, by up to 1.2 eV. In our own tests, HSE06 in the whole stack differed from its edges alone by a mean of 0.15 eV, and by up to 0.7 (25%). An electrode twice as thick moved two stacks' barriers by up to 0.07 eV (3%), and Quantum ESPRESSO matched VASP's PBEsol barriers to a mean of 0.01 eV (under 1%). Faces of nearly the same energy can have very different barriers, and the search can miss a lower one. Between HfO₂, Hf₀.₅Zr₀.₅O₂ and ZrO₂ on one electrode, beyond the usual shift between those films, 30% of the barriers differed by over 0.25 eV (14% of their mean), and the worst by 2.5 eV, which can reverse the change on switching. So such a difference may come from the face that was found, and not from the film or electrode."], "members": [{"member": "monoclinic (P2₁/c)", "note": "The film is reconstructed at a face, which can move a barrier by several tenths of an eV. It has doubts on a distorted electrode and a band edge that may pin a lower method.", "r²SCAN+rVV10": 0.35, "PBEsol": 0.21, "LDA": 0.19, "RPBE": 0.27, "TASK": 0.6}, {"member": "polar (Pca2₁)", "note": "It has doubts on a distorted electrode.", "r²SCAN+rVV10": 1.21, "PBEsol": 1.01, "LDA": 0.98, "RPBE": 1.06, "TASK": 1.47}, {"member": "tetragonal (P4₂/nmc)", "note": "It has doubts on a distorted electrode and a band edge that may pin a lower method.", "r²SCAN+rVV10": 0.52, "PBEsol": 0.35, "LDA": 0.32, "RPBE": 0.39, "TASK": 0.7}], "agreement": {"margin": 0.05, "all methods": {"on_each_member's_sign": {"agree": 3, "disagree": 0}, "on_each_pair's_order": {"agree": 3, "disagree": 0}}, "PBEsol against r²SCAN+rVV10": {"on_each_member's_sign": {"agree": 3, "disagree": 0}, "on_each_pair's_order": {"agree": 3, "disagree": 0}, "mean_difference": -0.17, "mean_absolute_difference_as_percent_of_the_mean_size": 24.5, "mean_absolute_difference_in_changes_between_members_as_percent_of_their_mean_size": 7.0}, "LDA against r²SCAN+rVV10": {"on_each_member's_sign": {"agree": 3, "disagree": 0}, "on_each_pair's_order": {"agree": 3, "disagree": 0}, "mean_difference": -0.197, "mean_absolute_difference_as_percent_of_the_mean_size": 28.4, "mean_absolute_difference_in_changes_between_members_as_percent_of_their_mean_size": 8.1}, "RPBE against r²SCAN+rVV10": {"on_each_member's_sign": {"agree": 3, "disagree": 0}, "on_each_pair's_order": {"agree": 3, "disagree": 0}, "mean_difference": -0.12, "mean_absolute_difference_as_percent_of_the_mean_size": 17.3, "mean_absolute_difference_in_changes_between_members_as_percent_of_their_mean_size": 8.1}, "TASK against r²SCAN+rVV10": {"on_each_member's_sign": {"agree": 3, "disagree": 0}, "on_each_pair's_order": {"agree": 3, "disagree": 0}, "mean_difference": 0.23, "mean_absolute_difference_as_percent_of_the_mean_size": 33.2, "mean_absolute_difference_in_changes_between_members_as_percent_of_their_mean_size": 9.3}}}, {"quantity": "the energy over the polar capacitor's, in meV per formula unit", "methods_and_checks": ["Each is a shorted, periodic stack at 0 K, relaxed in r²SCAN+rVV10 in VASP from one domain, with interfaces that the learned potential PET-MAD proposed. The other methods are single points on that structure. The electrodes are strained onto the film, by amounts and in cells that can differ between members. An alloy is one ordered arrangement. A stack with an electrode of pure Fe, Co or Ni has collinear spin, and any other has no spin, even if it's magnetic. These energies have no measured values to be checked against. Faces of nearly the same energy can have very different barriers, and the search can miss a lower one. Between HfO₂, Hf₀.₅Zr₀.₅O₂ and ZrO₂ on one electrode, beyond the usual shift between those films, 30% of the barriers differed by over 0.25 eV (14% of their mean), and the worst by 2.5 eV, which can reverse the change on switching. So such a difference may come from the face that was found, and not from the film or electrode."], "members": [{"member": "monoclinic (P2₁/c)", "note": "The film is reconstructed at a face, which can move a barrier by several tenths of an eV. It has doubts on a distorted electrode and a band edge that may pin a lower method.", "r²SCAN+rVV10": -21.51, "PBEsol": -34.96, "LDA": -33.57, "RPBE": -39.61}, {"member": "tetragonal (P4₂/nmc)", "note": "It has doubts on a distorted electrode and a band edge that may pin a lower method.", "r²SCAN+rVV10": -0.14, "PBEsol": 5.1, "LDA": -4.46, "RPBE": 23.06}], "agreement": {"margin": 3.0, "all methods": {"on_each_member's_sign": {"agree": 1, "disagree": 1}, "on_each_pair's_order": {"agree": 1, "disagree": 0}}, "PBEsol against r²SCAN+rVV10": {"on_each_member's_sign": {"agree": 1, "disagree": 0, "too_close_to_tell": 1}, "on_each_pair's_order": {"agree": 1, "disagree": 0}, "mean_difference": -4.11, "mean_absolute_difference_as_percent_of_the_mean_size": 86.3, "mean_absolute_difference_in_changes_between_members_as_percent_of_their_mean_size": 87.5}, "LDA against r²SCAN+rVV10": {"on_each_member's_sign": {"agree": 1, "disagree": 0, "too_close_to_tell": 1}, "on_each_pair's_order": {"agree": 1, "disagree": 0}, "mean_difference": -8.19, "mean_absolute_difference_as_percent_of_the_mean_size": 75.7, "mean_absolute_difference_in_changes_between_members_as_percent_of_their_mean_size": 36.2}, "RPBE against r²SCAN+rVV10": {"on_each_member's_sign": {"agree": 1, "disagree": 0, "too_close_to_tell": 1}, "on_each_pair's_order": {"agree": 1, "disagree": 0}, "mean_difference": 2.55, "mean_absolute_difference_as_percent_of_the_mean_size": 190.8, "mean_absolute_difference_in_changes_between_members_as_percent_of_their_mean_size": 193.3}}}]}